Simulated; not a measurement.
{"property": "nucleation of a metal on a surface: a small cluster, flat against heaped", "metal": "In", "atoms": 2, "substrate": "Mo(110)", "series": ["In clusters on Mo(110), by the number of atoms", "Clusters of 2 atoms on Mo(110), by the metal", "Clusters of 2 In atoms, by the substrate"], "slab": "The slab was cut from the bulk crystal, and its lowest 48 atoms are held. Its cell has 96 atoms.", "method": "Plane-wave PAW DFT, with a dipole correction, a 3×3 k-mesh and 0.15 eV of Gaussian smearing, from which the energies are extrapolated to none. r²SCAN+rVV10 (cutoff 450 eV) chose the structures. RPBE (420 eV) and PBEsol (420 eV) relaxed those again wherever they give a value, with no wider search. Each of these has its own lattice constant. In the DFT code each final energy had a search for lower electronic states with collinear spins, which doesn't try every magnetic order. There is no spin–orbit, zero-point or thermal term, and no vibrations were calculated. The free atom is in each method's lowest state, which needn't be the real atom's.", "search": "The learned potentials PET-MAD-S v1.6.0 and PET-OMat-S v1.0.0 (with D3) relaxed 200 random, grown and altered starts, and any that split or came within 4.3 Å of its periodic image was dropped. r²SCAN+rVV10 at 450 eV on a 2×2 k-mesh shifted off Γ began to relax 7 of their low structures, and went on with 3, of which 2 had the full settings. A potential also chose some of the relaxations' steps, but every structure here ends on DFT's own forces (at most 0.06 eV/Å, or 0.08 in the other relaxed methods).", "definitions": "A cluster is heaped if an atom sits on top of others, or stands over 1.2 Å above one and clearly further from the slab, so an upright one counts. Any other is called flat, and can be tilted, puckered or even three-dimensional. Either may be a saddle. One under which a bond of the slab has parted counts apart, as reacted. Reactions, alloying and defects weren't searched for. But for their difference, the energies are of the lower of flat and heaped, and a positive binding is a gain.", "known_errors": "This method missed our own marks against measurements. In r²SCAN+rVV10, dimers' binding on metals had a median error of 47% (0.09 eV; always guessing the measured median gives 34%), too strong in 6 of 14, with the right sign in 10 of 11 changes over 0.1 eV. Lone atoms' binding, nearly all on metals, had a median error of 26% (0.53 eV; always guessing the measured median gives 15%), too strong in 21 of 26, with the right sign in 48 of 62 changes over 0.1 eV. Whether the flat cluster of six is the lower gave the observed wetting in 50 of 59 pairs, and wrongly said 'wets' in 9 and 'does not wet' in 0, while guessing that metals alone are wetted gets 50. No nitride, silica or passivated face was among these. A search of twice the effort from another seed, on 25 random pairs of this sort, ended over 0.1 eV lower for 8 of 129 structures and as much higher for 1 (by at most 1.2 eV, or 11% of that one's binding against free atoms). It found 6 forms that the first hadn't, and missed 3. With a denser mesh (and a metal one layer thicker) or a wider sheet, the binding per atom of 12 clusters of four against free atoms moved by at most 0.09 eV (2%). Heaped less flat moved by at most 0.11 eV (10% of its mean size), but for one case whose new search missed the lowest heap, by 2.0 eV.", "energies_eV": {"binding per atom, against lone adatoms": {"r²SCAN+rVV10": 0.13, "RPBE": 0.07, "PBEsol": 0.12}, "binding of the last atom, against a lone adatom": {"r²SCAN+rVV10": 0.26, "RPBE": 0.15, "PBEsol": 0.25}, "binding per atom, against free atoms": {"r²SCAN+rVV10": 3.47, "RPBE": 2.65, "PBEsol": 3.47}}, "agreement_on_the_sign": {"binding per atom, against lone adatoms": "all 3 methods agree"}, "forms_not_found": {"heaped": "Of the heaped structures that r²SCAN+rVV10 followed, 1 became flat."}, "structures_in_r²SCAN+rVV10": {"surface_cell_ang": [[10.89, -7.7], [7.26, 10.27]], "flat": {"shape": "a line", "raised_atoms": 0, "distances_between_neighbours_ang": [2.97], "each_atom's_nearest_in_the_slab_ang": ["Mo 2.77, Mo 2.85, Mo 3.06", "Mo 2.77, Mo 2.85, Mo 3.06"], "heights_over_the_clean_slab's_highest_atom_but_H_ang": [2.28, 2.28], "largest_move_of_a_slab_atom_but_H_ang": 0.09, "bader_charge_e": -0.03, "atoms'_Hirshfeld_moments_muB": [0.0, 0.0], "moment_of_the_cell_muB": 0.0, "work_function_eV": 4.61, "binding_within_the_cluster_lifted_off_and_frozen_eV": 1.41, "binding_of_that_frozen_cluster_to_the_slab_eV": 5.52, "distance_to_its_periodic_image_ang": 11.1, "atoms_from_its_middle_ang": ["In 1.49 0.01 0.00", "In -1.49 -0.01 0.00"], "nearest_slab_atoms_ang": ["Mo -2.31 -1.33 -2.29", "Mo 2.31 1.33 -2.29", "Mo -0.40 1.35 -2.26", "Mo 0.40 -1.35 -2.26", "Mo 3.17 -1.28 -2.21", "Mo -3.17 1.28 -2.22"]}}, "lone_adatom": {"binding_against_the_free_atom_eV": {"r²SCAN+rVV10": 3.34, "RPBE": 2.57, "PBEsol": 3.35}, "in_r²SCAN+rVV10": {"each_atom's_nearest_in_the_slab_ang": ["Mo 2.77, Mo 2.77, Mo 3.11, Mo 3.11"], "heights_over_the_clean_slab's_highest_atom_but_H_ang": [2.23], "largest_move_of_a_slab_atom_but_H_ang": 0.06, "bader_charge_e": 0.03, "atoms'_Hirshfeld_moments_muB": [0.0], "moment_of_the_cell_muB": 0.0, "work_function_eV": 4.63}}, "free_atom's_unpaired_electrons": {"r²SCAN+rVV10": 1.0, "RPBE": 1.0, "PBEsol": 1.0}, "clean_slab_in_r²SCAN+rVV10": {"work_function_eV": 4.75}, "run_times": ["search for a cluster's structures on the learned potential PET-MAD-S v1.6.0, 2 runs (97 to 98 atoms): 109 to 372 s each on 8 vCPUs (AMD EPYC, Intel Xeon).", "search for a cluster's structures on the learned potential PET-OMat-S v1.0.0, 2 runs (97 to 98 atoms): 127 to 362 s each on 8 vCPUs (AMD EPYC, Intel Xeon).", "r²SCAN+rVV10 points of a first look at a cluster (first steps chosen on PET-MAD-S v1.6.0, corrected to them), in the DFT code, 4 runs (97 to 98 atoms): 307 to 357 s each on 8 vCPUs (AMD EPYC 9755, Intel Xeon).", "r²SCAN+rVV10 points of a first look at a cluster (first steps chosen on PET-OMat-S v1.0.0, corrected to them), in the DFT code, 5 runs (97 to 98 atoms): 214 to 281 s each on 8 vCPUs (AMD EPYC 9755, Intel Xeon).", "r²SCAN+rVV10 points that relax a cluster (first steps chosen on PET-OMat-S v1.0.0, corrected to them), in the DFT code, 4 runs (97 to 98 atoms): 137 to 751 s each on 8 vCPUs (AMD EPYC 9755).", "r²SCAN+rVV10 points that relax a cluster, with the search for lower states (first steps chosen on PET-OMat-S v1.0.0, corrected to them), in the DFT code, 3 runs (97 to 98 atoms): 603 to 1,061 s each on 32 vCPUs (AMD EPYC 9755, Intel Xeon).", "RPBE points that relax a cluster, with the search for lower states (first steps chosen on PET-OMat-S v1.0.0, corrected to them), in the DFT code, 2 runs (97 to 98 atoms): 181 to 513 s each on 32 vCPUs (AMD EPYC 9755, Intel Xeon).", "PBEsol points that relax a cluster, with the search for lower states (first steps chosen on PET-OMat-S v1.0.0, corrected to them), in the DFT code, 2 runs (97 to 98 atoms): 381 to 531 s each on 32 vCPUs (AMD EPYC 9755, Intel Xeon).", "r²SCAN+rVV10 single points of a cluster lifted off its slab, with the search for lower states, in the DFT code (2 atoms): 91 s on 8 vCPUs (AMD EPYC 9755).", "r²SCAN+rVV10 relaxation of a bulk metal in the DFT code (1 atoms): 9 s on 8 vCPUs (AMD EPYC).", "r²SCAN+rVV10 relaxation of a clean slab (96 atoms): 973 s on 16 vCPUs (AMD EPYC).", "test of whether clusters break a slab's bonds, on the learned potential PET-MAD-S v1.6.0 (100 atoms): 79 s on 4 vCPUs (AMD EPYC).", "test of whether clusters break a slab's bonds, on the learned potential PET-OMat-S v1.0.0 (100 atoms): 66 s on 4 vCPUs (AMD EPYC).", "RPBE relaxation of a bulk metal in the DFT code (1 atoms): 7 s on 8 vCPUs (AMD EPYC).", "RPBE relaxation of a clean slab, 2 runs (96 atoms): 52 to 406 s each on 16 vCPUs (AMD EPYC).", "PBEsol relaxation of a bulk metal in the DFT code (1 atoms): 7 s on 8 vCPUs (AMD EPYC).", "PBEsol relaxation of a clean slab, 2 runs (96 atoms): 48 to 577 s each on 16 vCPUs (AMD EPYC).", "r²SCAN+rVV10 single point of a clean slab, with the search for lower states, in the DFT code (96 atoms): 891 s on 16 vCPUs (AMD EPYC).", "r²SCAN+rVV10 states of a free atom in the DFT code (1 atoms): 169 s on 8 vCPUs (AMD EPYC).", "RPBE single point of a clean slab, with the search for lower states, in the DFT code (96 atoms): 519 s on 16 vCPUs (AMD EPYC).", "RPBE states of a free atom in the DFT code (1 atoms): 86 s on 8 vCPUs (AMD EPYC).", "PBEsol single point of a clean slab, with the search for lower states, in the DFT code (96 atoms): 446 s on 16 vCPUs (AMD EPYC).", "PBEsol states of a free atom in the DFT code (1 atoms): 49 s on 8 vCPUs (AMD EPYC)."]}